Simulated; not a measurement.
{"material": "amorphous Ge₃₀As₁₀Se₆₀", "family": "chalcogenide glasses", "design": {"Ge": 30, "As": 10, "Sb": 0, "Si": 0, "Ga": 0, "chalcogens": {"Se": 100}}, "nominal_atomic_percent": {"Ge": 30, "As": 10, "Se": 60.0}, "method": "One small cell of this glass, which a learned potential quenched from the melt. r²SCAN-D3 in the DFT code relaxed the atoms without spin, in a cell whose volume the potential had set, and HSE06 was run on the result. A gap lies between a cell's highest filled and lowest empty levels at Γ. The gap without tail states leaves about four orbitals per hundred atoms out of each band. The formation energy is from the elements' crystals, with no correction. The quench is many orders of magnitude faster than any real melt's, and the glass has no hydrogen or pores, so a deposited film may be denser or lighter. This composition may crystallise or unmix when it is really melted. In tests r²SCAN-D3 lowered the potential's resting cells by 20 to 75 meV/atom, so the potential's structures are approximate.", "check_against_measurements": "None of these values has been checked against measurements.", "atoms_in_the_cell": {"As": 8, "Ge": 24, "Se": 48}, "shows_crystalline_order": false, "formation_energy_ev_per_atom": -0.14, "r2scan_gap_ev": 0.738, "r2scan_gap_without_tail_states_ev": 1.509, "hse06_gap_ev": 1.168, "hse06_gap_without_tail_states_ev": 2.002, "relaxation": {"converged": true, "steps": 15, "energy_change_ev": -1.749, "largest_force_left_ev_per_angstrom": 0.055}, "structure_from_the_learned_potential": {"cubic_cell_side_angstrom": 13.438, "positions_angstrom": {"As": [[4.67, 3.091, 4.132], [10.124, 6.916, 12.013], [6.082, 1.392, 2.468], [5.092, 1.241, 5.753], [12.822, 9.721, 3.629], [11.638, 5.234, 10.874], [7.776, 6.071, 2.39], [8.753, 7.348, 5.585]], "Ge": [[9.503, 13.211, 11.243], [3.286, 7.337, 11.969], [5.718, 7.56, 9.576], [4.659, 0.464, 12.406], [10.597, 10.437, 10.528], [12.48, 8.008, 8.712], [9.856, 10.362, 7.031], [2.001, 4.497, 13.076], [4.249, 6.815, 0.845], [8.761, 1.922, 5.012], [3.789, 0.226, 10.034], [2.535, 9.291, 8.752], [11.858, 3.078, 6.085], [1.75, 11.736, 1.653], [1.019, 1.127, 12.898], [9.765, 3.648, 11.284], [5.165, 10.755, 10.912], [0.774, 2.799, 8.943], [1.933, 3.286, 5.726], [2.655, 10.762, 5.356], [2.355, 8.232, 2.78], [6.815, 1.922, 10.289], [10.142, 8.345, 2.057], [12.169, 13.258, 6.719]], "Se": [[10.208, 1.66, 12.54], [7.412, 6.5, 8.523], [2.369, 5.894, 2.122], [7.863, 8.322, 1.463], [0.681, 9.347, 1.446], [12.07, 9.506, 6.835], [8.993, 9.473, 9.068], [5.872, 5.117, 1.188], [8.006, 2.738, 2.747], [4.158, 5.899, 10.274], [3.849, 4.6, 6.013], [7.505, 13.129, 9.875], [0.609, 11.825, 4.044], [1.292, 7.296, 8.333], [4.777, 9.094, 7.949], [9.441, 11.151, 12.487], [2.437, 2.364, 3.593], [1.88, 8.374, 5.071], [6.407, 2.133, 12.604], [1.312, 0.734, 10.49], [2.722, 9.693, 11.172], [6.337, 8.657, 11.608], [6.289, 13.223, 4.243], [8.299, 9.695, 5.341], [3.125, 1.331, 0.587], [8.503, 5.183, 12.587], [4.503, 8.88, 2.052], [13.27, 12.778, 0.444], [1.04, 6.557, 12.18], [13.347, 3.191, 13.289], [0.077, 4.76, 5.832], [10.576, 7.024, 3.994], [11.424, 12.576, 9.952], [9.8, 4.085, 5.692], [11.483, 7.049, 0.552], [11.85, 2.04, 8.272], [6.735, 6.483, 4.52], [1.741, 11.222, 7.668], [12.47, 9.031, 10.883], [10.906, 10.568, 2.403], [12.11, 1.25, 4.64], [4.686, 2.381, 9.326], [1.795, 1.426, 7.168], [11.116, 6.011, 8.662], [9.736, 12.713, 6.781], [8.507, 3.269, 9.317], [6.929, 2.459, 6.617], [5.323, 11.789, 13.198]]}}, "structure_relaxed_by_dft": {"cubic_cell_side_angstrom": 13.438, "positions_angstrom": {"As": [[4.056, 3.377, 3.551], [10.045, 6.834, 12.059], [6.395, 1.541, 2.461], [5.124, 1.47, 5.18], [12.757, 9.646, 3.643], [11.538, 5.27, 10.742], [7.667, 6.162, 2.329], [8.569, 7.228, 5.633]], "Ge": [[9.771, 13.097, 11.238], [3.165, 7.35, 12.012], [5.782, 7.77, 9.415], [4.82, 0.502, 12.658], [10.748, 10.397, 10.514], [12.531, 7.969, 8.585], [9.846, 10.326, 6.99], [2.045, 4.414, 12.993], [4.12, 7.054, 0.908], [8.803, 1.902, 5.239], [3.978, 13.287, 10.469], [2.481, 9.364, 8.851], [11.85, 3.115, 6.382], [1.656, 12.001, 2.086], [1.186, 0.972, 12.926], [9.689, 3.601, 11.089], [4.83, 10.886, 11.275], [0.986, 2.43, 9.107], [1.777, 3.183, 5.764], [2.407, 11.097, 5.567], [2.47, 8.459, 2.984], [6.894, 1.581, 10.158], [10.155, 8.26, 2.016], [12.232, 13.251, 6.811]], "Se": [[10.172, 1.636, 12.436], [7.276, 6.575, 8.245], [2.333, 6.199, 2.282], [7.951, 8.333, 1.203], [0.816, 9.569, 1.603], [12.032, 9.362, 6.724], [9.053, 9.584, 9.098], [5.809, 5.454, 0.899], [8.21, 2.83, 2.908], [4.245, 6.174, 10.289], [3.721, 4.538, 5.623], [7.741, 12.841, 10.016], [0.176, 11.829, 4.279], [1.382, 7.303, 8.408], [4.678, 9.436, 8.063], [9.823, 11.107, 12.585], [1.855, 2.336, 3.558], [2.051, 8.623, 5.254], [6.365, 2.249, 12.39], [1.554, 0.112, 10.613], [2.596, 9.684, 11.363], [6.397, 9.116, 11.355], [6.361, 13.191, 4.007], [8.195, 9.578, 5.453], [3.206, 1.404, 0.673], [8.704, 4.934, 12.766], [4.577, 9.06, 2.086], [13.309, 12.823, 0.581], [1.017, 6.341, 12.007], [0.084, 3.049, 12.678], [0.127, 4.752, 6.333], [10.333, 6.775, 3.825], [11.633, 12.489, 9.87], [9.761, 4.077, 6.047], [11.606, 7.149, 0.451], [11.954, 1.964, 8.513], [6.555, 6.651, 4.402], [1.496, 11.269, 7.953], [12.511, 8.872, 10.791], [10.816, 10.494, 2.584], [12.188, 1.426, 4.82], [4.901, 1.269, 8.834], [1.947, 1.275, 7.13], [11.038, 6.115, 8.546], [9.874, 12.57, 6.337], [8.324, 3.182, 9.193], [6.699, 2.823, 6.226], [5.373, 11.79, 0.003]]}}, "run_times": ["a learned potential's quench at 0.5 K/ps in LAMMPS, 4 melts to a run, 4 runs (400 atoms): 6,588 to 7,970 s each on 4 vCPUs (AMD EPYC).", "a learned potential's quench of 6 small cells in LAMMPS (80 atoms): 235 s on 4 vCPUs (AMD EPYC).", "r²SCAN-D3 relaxation, 6 runs (80 atoms): 114 to 341 s each on 16 vCPUs (AMD EPYC).", "r²SCAN-D3 single point, 6 runs (80 atoms): 14 to 31 s each on 16 vCPUs (AMD EPYC, Intel Xeon).", "HSE06 single point, 6 runs (80 atoms): 30 to 87 s each on 16 vCPUs (AMD EPYC, Intel Xeon)."]}